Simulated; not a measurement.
{"material": "P6₃/mcm Ti₅Si₃(10-10) on Cmc2₁ BaZnF₄(010)", "family": "metals on semiconductors and insulators", "design": {"substrate": "BaZnF4", "film": "Ti5Si3", "fit": 1}, "method": "One abrupt interface between two stoichiometric slabs in vacuum, at 0 K, with the film strained to the substrate. Indices are on the axes of each space group's standard setting. Each crystal was relaxed beforehand in r²SCAN+rVV10 in VASP. The learned potential PET-MAD ranked its faces and endings, and with D3 chose the arrangement, and but for magnetic metals and some other magnets set the film's thinning and inner displacements and each slab's far face, which DFT holds as they are. r²SCAN+rVV10 in our DFT code (PAW, 480 eV, dipole correction) relaxed up to 6 Å on each side of the interface, and the same atoms of each slab alone, for up to three pairs of endings. The values are those of the pair with the highest work of separation less the cost of its two cuts, which is the potential's less what the bare slabs gain in DFT. Band edges are those of the unstrained bulk crystals in HSE06, plus any spin–orbit shift from r²SCAN in VASP, lined up by the atoms' potentials in each slab's middle, and followed to the interface along any field there.", "check_against_measurements": {"summary": "The barriers were compared with published measurements on 249 pairs, whatever face was measured and with a pair's two barriers related by its measured gap, and were 0.45 eV off for electrons and 0.53 for holes (root mean square), with the largest misses on wide gaps. Their differences between two substrates under one metal beat predicting none, though for electrons only narrowly without the gaps of over 5 eV, but those between two metals on one substrate didn't: they were 0.44 eV off against 0.38, though 70% of those measured at 0.2 eV or more had the right sign. The works were compared with those of 62 pairs, mostly from liquid drops on ceramics or glass and then raised by 28% (the median by which the solid metals' calculated surface energies exceed their liquids' measured surface tensions), and were 0.76 J/m² too high on average, most of all on nitrides, SiC and diamond, and their differences were worse than predicting none (1.04 against 0.54 J/m²). The dipole is unchecked. Where two metals' barriers were calculated to differ by 0.65 eV or more, the measured difference was typically a third of that, so a ranking of metals is the calculation's, and may not hold in real contacts. The 25 electron barriers that were calculated at 0.6 eV or less, with 1.5 eV or more for holes, were 0.5 eV too low on average. About a fifth of the library was added after this comparison: most of its magnets, ordered alloys and semimetals, every crystal of over 24 atoms, and those with Pr, Nd or a noble gas. Eleven electron barriers with those metals, seven of them Cr's, were then 0.77 eV off, or 0.43 without Cr on BN, which was 2.2 eV too low. Three more were stopped unfinished.", "properties": {"electron barrier": {"bar": "missed, with an error in a change of substrate of 0.63 eV, against a bar of 0.40 and 1.31 for predicting no change", "least_change_taken_as_resolved": "0.65 eV"}, "hole barrier": {"bar": "missed, with an error in a change of substrate of 0.80 eV, against a bar of 0.40 and 1.71 for predicting no change", "least_change_taken_as_resolved": "0.8 eV"}}, "failed": {"a barrier's change between two metals on one substrate": "an error of 0.44 eV, against a bar of 0.40 and 0.38 for predicting no change", "work of separation": "an error in a change of 1.04 J/m², against a bar of 0.45 and 0.54 for predicting no change"}}, "known_limit": "Against measurements of liquid metals on crystals with a gap, this method's works of separation did worse than predicting no change. They are those of ideal, clean faces, and can be many times the measured ones, above all on diamond, SiC and nitrides. Our DFT code often warns that a k-mesh, which is shifted off Γ, lacks the crystal's symmetry. For 107 bulk crystals with that warning, the HSE06 gaps were within 0.1 eV of VASP's. Its effect on the slabs is untested.", "warnings": ["Nothing tests how far the two crystals would react in time, or whether this interface could be grown. Other faces, endings or oxygen contents can give very different values."], "caution": "Some of these results are doubtful; see the notes after them.", "substrate": {"formula": "BaZnF4", "space_group": "Cmc2_1", "lattice_lengths_A": [4.213, 14.326, 5.765], "face": "(010)", "cells_in_the_ending": 1, "outer_planes_before_relaxing": "F, F at 0.4 Å, Ba at 0.8 Å, ZnF at 1.7 Å", "on_the_relaxed_bare_face": "each element's outermost atom lies at a depth of 0.0 Å for F, 0.9 Å for Ba and 1.4 Å for Zn", "hse06_gap_eV": 7.17, "r2scan_rvv10_gap_without_spin_orbit_coupling_eV": 5.39, "spin_orbit_coupling_included": true, "bare_ionisation_energy_eV": 9.11, "bare_electron_affinity_eV": 1.94}, "film": {"formula": "Ti5Si3", "space_group": "P6_3/mcm", "lattice_lengths_A": [7.44, 7.44, 5.104], "face": "(10-10)", "cells_in_the_ending": 1, "outer_planes_before_relaxing": "Ti₂, Ti₂ at 0.5 Å, Si₂ at 0.9 Å, Si₂ at 2.3 Å", "on_the_relaxed_bare_face": "each element's outermost atom lies at a depth of 0.0 Å for Ti and 0.8 Å for Si", "note": "The lattice lengths are the unstrained crystal's, and the bare levels the strained film's.", "bare_work_function_eV": 3.95}, "fit": "2 cells of Ti₅Si₃(10-10) on 3 of BaZnF₄(010), with [1-210] along [10-1], in 72.9 Å² and 172 atoms; the film is strained by +0.5% and −4.5% in the plane and +1.7% along its normal", "values": {"electron_barrier_eV": 0.33, "hole_barrier_eV": 6.84, "work_of_separation_J_per_m2": 1.31, "shortest_distance_across_A": 2.02, "interface_dipole_eV": 1.68}, "standard_errors": {"electron_barrier_eV": 0.2, "hole_barrier_eV": 0.2, "interface_dipole_eV": 0.2}, "definitions": {"electron_barrier_eV": "The substrate's conduction edge less the Fermi level.", "hole_barrier_eV": "The Fermi level less the substrate's valence edge.", "work_of_separation_J_per_m2": "The energy to part the interface into two relaxed slabs, with the film still strained.", "shortest_distance_across_A": "The shortest distance between an atom of the substrate and one of the film.", "interface_dipole_eV": "How far joining raises the film's levels against the substrate's, from where a common vacuum level puts them.", "standard_errors": "Rough allowances for tied endings, a field in a slab, charge in r²SCAN's bands or a semimetal's gap on the k-mesh. They aren't statistical, and leave out the method's own error."}, "search": ["the learned potential PET-MAD, with D3's dispersion, relaxed 30 placings of 3 pairs of endings, and has a work of separation of 1.66 J/m² for this one", "BaZnF₄ ends, before relaxing and in one cell of its face, in F, F at 0.4 Å, Ba at 0.8 Å, ZnF at 1.7 Å", "Ti₅Si₃ ends, before relaxing and in one cell of its face, in Ti₂, Ti₂ at 0.5 Å, Si₂ at 0.9 Å, Si₂ at 2.3 Å"], "other_endings": ["in the same DFT with Ti₅Si₃ ending in Ti₂Si₂, Ti₂ at 1.6 Å, Ti₂ at 2.1 Å, Si₂ at 2.5 Å, which ranks 0.35 J/m² behind: electron barrier 0.74 eV, hole barrier 6.43 eV, dipole +1.33 eV and work of separation 0.98 J/m², with a bare work function of 4.01 eV for Ti₅Si₃ and Ti–F nearest across (its joined cell's furthest atom, of F, moved 1.00 Å)", "in the same DFT with Ti₅Si₃ ending in Si₂, Ti₂ at 0.4 Å, Ti₂ at 0.9 Å, Ti₂Si₂ at 2.5 Å, which ranks 0.68 J/m² behind: electron barrier 1.09 eV, hole barrier 6.08 eV, dipole +1.63 eV and work of separation 0.58 J/m², with a bare work function of 4.65 eV for Ti₅Si₃ and Ti–F nearest across (its joined cell's furthest atom, of Ti, moved 0.63 Å)"], "bonding": "shortest distance across 2.02 Å (Ti–F, the film's atom first); contacts within 1.17 times their covalent radii and 0.7 Å of both atoms' shortest: Ti–F 8.2 per nm² at 2.02–2.20 Å, Si–Ba 2.7 per nm² at 3.40–3.70 Å, Ti–Ba 1.4 per nm² at 3.43 Å", "structure": {"cell_A": [[4.213, 5.765, 0.0], [-8.426, 5.765, 0.0], [0.0, 0.0, 48.0]], "symbols": "F F Ba Zn F F F F Zn Ba F F F F Ba Zn F F F F Zn Ba F F F F Ba Zn F F F F Zn Ba F F F F Ba Zn F F F F Zn Ba F F F F Ba Zn F F F F Zn Ba F F F F Ba Zn F F F F Zn Ba F F F F Ba Zn F F F F Zn Ba F F F F Ba Zn F F F F Zn Ba F F F F Ba Zn F F F F Zn Ba F F Ti Ti Si Si Ti Ti Ti Ti Si Si Si Si Ti Ti Ti Ti Ti Ti Si Si Ti Ti Ti Ti Si Si Si Si Ti Ti Ti Ti Ti Ti Si Si Ti Ti Ti Ti Si Si Si Si Ti Ti Ti Ti Ti Ti Si Si Ti Ti Ti Ti Si Si Si Si Ti Ti Ti Ti", "substrate_atoms": 108, "positions_from_the_learned_potential_A": [[-6.32, 4.34, 7.38], [-2.11, 7.29, 7.81], [-4.22, 2.94, 8.32], [-6.32, 5.64, 8.82], [-4.21, 5.59, 9.07], [-2.11, 9.59, 9.9], [-2.11, 6.63, 10.56], [0.0, 8.41, 11.3], [-2.11, 8.44, 11.5], [-4.21, 5.75, 12.28], [-2.11, 10.0, 12.67], [-2.11, 7.24, 13.07], [-4.21, 10.12, 14.5], [-0.0, 7.12, 14.91], [-2.11, 8.64, 15.3], [-4.21, 5.56, 16.09], [-6.32, 5.52, 16.26], [-4.21, 3.7, 16.97], [-4.21, 6.58, 17.77], [-2.11, 8.4, 18.48], [-4.21, 8.44, 18.65], [-6.32, 5.75, 19.44], [-4.21, 4.24, 19.83], [-0.0, 7.24, 20.24], [-6.32, 4.36, 21.66], [-2.11, 7.12, 22.07], [-4.21, 2.91, 22.3], [-6.31, 5.57, 23.21], [-4.23, 5.53, 23.44], [-2.15, 9.61, 24.39], [-2.12, 6.61, 24.92], [-4.2, 8.38, 25.95], [-2.01, 8.35, 25.9], [-4.22, 11.08, 26.28], [-1.9, 9.87, 27.2], [-2.05, 7.04, 27.44], [2.1, 4.34, 7.38], [-6.32, 7.29, 7.81], [-4.22, 8.71, 8.32], [2.11, 5.64, 8.82], [-4.21, 11.36, 9.07], [2.11, 3.82, 9.9], [-6.32, 6.63, 10.56], [-4.21, 8.41, 11.3], [-6.32, 8.44, 11.5], [-4.21, 11.52, 12.28], [2.11, 4.24, 12.67], [-6.32, 7.24, 13.07], [0.0, 4.36, 14.5], [-4.21, 7.12, 14.91], [-6.32, 8.64, 15.3], [-4.21, 11.32, 16.09], [2.11, 5.52, 16.26], [-4.21, 9.46, 16.97], [0.0, 0.81, 17.77], [-6.32, 8.4, 18.48], [0.0, 2.67, 18.65], [2.11, 5.75, 19.44], [-4.21, 10.0, 19.83], [-4.21, 7.24, 20.24], [2.11, 4.36, 21.66], [-6.32, 7.12, 22.07], [-4.21, 8.67, 22.3], [2.1, 5.56, 23.2], [-4.2, 11.28, 23.42], [2.22, 3.87, 24.4], [-6.33, 6.68, 24.88], [-0.04, 2.78, 25.76], [-6.42, 8.38, 25.9], [0.01, 5.53, 26.4], [2.07, 4.04, 27.31], [-6.62, 6.96, 27.31], [-2.11, 4.34, 7.38], [-2.11, 1.53, 7.81], [-0.0, 2.94, 8.32], [-2.11, 5.64, 8.82], [0.0, 5.59, 9.07], [-2.11, 3.82, 9.9], [2.11, 6.63, 10.56], [0.0, 2.65, 11.3], [-2.11, 2.68, 11.5], [-0.0, 5.75, 12.28], [-2.11, 4.24, 12.67], [-2.11, 1.48, 13.07], [-4.21, 4.36, 14.5], [-0.0, 1.35, 14.91], [-2.11, 2.87, 15.3], [-0.0, 5.56, 16.09], [-2.11, 5.52, 16.26], [-0.0, 3.7, 16.97], [0.0, 6.58, 17.77], [-2.11, 2.64, 18.48], [0.0, 8.44, 18.65], [-2.11, 5.75, 19.44], [-0.0, 4.24, 19.83], [-0.0, 1.48, 20.24], [-2.11, 4.36, 21.66], [2.11, 7.12, 22.07], [-0.01, 2.9, 22.31], [-2.12, 5.56, 23.21], [0.0, 5.48, 23.45], [-2.16, 3.82, 24.3], [2.14, 6.6, 24.89], [0.04, 8.24, 25.81], [-2.1, 2.61, 25.84], [-4.23, 5.77, 26.45], [-2.29, 4.11, 27.18], [2.36, 6.99, 27.31], [-4.28, 6.19, 40.45], [0.07, 7.69, 40.45], [-2.62, 8.18, 40.62], [-1.59, 5.69, 40.62], [-5.8, 4.02, 38.96], [-2.61, 4.09, 38.96], [0.0, 5.5, 38.48], [-2.1, 6.94, 38.39], [0.25, 7.99, 37.99], [-4.45, 5.89, 37.99], [-2.34, 8.78, 36.62], [-1.87, 5.1, 36.62], [-2.1, 2.62, 36.19], [-4.21, 4.05, 36.19], [-0.49, 6.95, 35.71], [-3.72, 6.92, 35.71], [-2.11, 8.97, 34.06], [-2.1, 4.9, 34.07], [-4.87, 5.39, 34.05], [-3.55, 2.73, 34.06], [-3.77, 6.94, 32.42], [-0.45, 6.93, 32.45], [-2.11, 2.61, 31.85], [-4.22, 4.06, 31.92], [-1.97, 5.18, 31.54], [-2.26, 8.7, 31.52], [-4.38, 5.83, 29.97], [0.19, 8.04, 30.04], [0.02, 5.5, 30.02], [-2.08, 6.92, 29.5], [-2.47, 4.08, 29.26], [-1.7, 9.77, 29.27], [-0.06, 3.31, 40.45], [-4.14, 10.57, 40.45], [1.6, 5.3, 40.62], [-5.8, 8.57, 40.62], [-1.59, 1.14, 38.96], [-6.83, 6.97, 38.96], [-4.21, 8.38, 38.48], [2.11, 4.06, 38.39], [-3.96, 10.87, 37.99], [-0.24, 3.01, 37.99], [1.87, 5.9, 36.62], [-6.08, 7.98, 36.62], [-6.32, 5.5, 36.19], [0.0, 1.17, 36.19], [-4.7, 9.84, 35.71], [0.5, 4.04, 35.71], [2.11, 6.09, 34.08], [-6.3, 7.79, 34.07], [-0.66, 2.5, 34.06], [-7.75, 5.6, 34.05], [0.45, 4.07, 32.47], [-4.64, 9.81, 32.43], [-6.31, 5.5, 31.83], [0.01, 1.16, 31.93], [-6.17, 8.08, 31.53], [1.98, 5.8, 31.55], [-0.18, 2.97, 30.06], [-4.03, 10.9, 29.99], [-4.23, 8.36, 29.93], [2.08, 4.08, 29.46], [-6.75, 6.98, 29.31], [2.51, 6.92, 29.3]], "relaxed_positions_A": [[-6.32, 4.34, 7.38], [-2.11, 7.29, 7.81], [-4.22, 2.94, 8.32], [-6.32, 5.64, 8.82], [-4.21, 5.59, 9.07], [-2.11, 9.59, 9.9], [-2.11, 6.63, 10.56], [0.0, 8.41, 11.3], [-2.11, 8.44, 11.5], [-4.21, 5.75, 12.28], [-2.11, 10.0, 12.67], [-2.11, 7.24, 13.07], [-4.21, 10.12, 14.5], [0.0, 7.12, 14.91], [-2.11, 8.64, 15.3], [-4.21, 5.56, 16.09], [-6.32, 5.52, 16.26], [-4.21, 3.7, 16.97], [-4.21, 6.58, 17.77], [-2.11, 8.4, 18.48], [-4.21, 8.44, 18.65], [-6.32, 5.75, 19.44], [-4.21, 4.24, 19.83], [0.0, 7.24, 20.24], [-6.32, 4.36, 21.66], [-2.11, 7.12, 22.07], [-4.21, 2.87, 22.46], [-6.3, 5.56, 23.23], [-4.22, 5.54, 23.37], [-2.11, 9.53, 24.26], [-2.12, 6.57, 24.94], [-4.2, 8.42, 25.71], [-1.98, 8.37, 25.86], [-4.21, 11.08, 26.35], [-1.9, 9.89, 27.14], [-2.03, 7.11, 27.42], [2.1, 4.34, 7.38], [-6.32, 7.29, 7.81], [-4.22, 8.71, 8.32], [2.11, 5.64, 8.82], [-4.21, 11.36, 9.07], [2.11, 3.82, 9.9], [-6.32, 6.63, 10.56], [-4.21, 8.41, 11.3], [-6.32, 8.44, 11.5], [-4.21, 11.52, 12.28], [2.11, 4.24, 12.67], [-6.32, 7.24, 13.07], [0.0, 4.36, 14.5], [-4.21, 7.12, 14.91], [-6.32, 8.64, 15.3], [-4.21, 11.32, 16.09], [2.11, 5.52, 16.26], [-4.21, 9.46, 16.97], [0.0, 0.81, 17.77], [-6.32, 8.4, 18.48], [0.0, 2.67, 18.65], [2.11, 5.75, 19.44], [-4.21, 10.0, 19.83], [-4.21, 7.24, 20.24], [2.11, 4.36, 21.66], [-6.32, 7.12, 22.07], [-4.21, 8.63, 22.46], [2.08, 5.56, 23.23], [-4.2, 11.26, 23.39], [2.17, 3.76, 24.26], [-6.33, 6.62, 24.89], [-0.05, 2.79, 25.59], [-6.46, 8.39, 25.86], [0.0, 5.58, 26.64], [2.07, 4.07, 27.23], [-6.69, 7.03, 27.3], [-2.11, 4.34, 7.38], [-2.11, 1.53, 7.81], [-0.0, 2.94, 8.32], [-2.11, 5.64, 8.82], [0.0, 5.59, 9.07], [-2.11, 3.82, 9.9], [2.11, 6.63, 10.56], [0.0, 2.65, 11.3], [-2.11, 2.68, 11.5], [0.0, 5.75, 12.28], [-2.11, 4.24, 12.67], [-2.11, 1.48, 13.07], [-4.21, 4.36, 14.5], [0.0, 1.35, 14.91], [-2.11, 2.87, 15.3], [0.0, 5.56, 16.09], [-2.11, 5.52, 16.26], [0.0, 3.7, 16.97], [0.0, 6.58, 17.77], [-2.11, 2.64, 18.48], [0.0, 8.44, 18.65], [-2.11, 5.75, 19.44], [0.0, 4.24, 19.83], [0.0, 1.48, 20.24], [-2.11, 4.36, 21.66], [2.11, 7.12, 22.07], [-0.01, 2.87, 22.47], [-2.11, 5.55, 23.25], [-0.01, 5.51, 23.34], [-2.16, 3.72, 24.19], [2.15, 6.55, 24.91], [0.05, 8.24, 25.65], [-2.1, 2.61, 25.84], [-4.23, 5.88, 26.6], [-2.28, 4.13, 27.15], [2.4, 7.04, 27.31], [-4.28, 6.21, 40.51], [0.07, 7.71, 40.51], [-2.62, 8.2, 40.68], [-1.59, 5.71, 40.68], [-5.8, 4.04, 39.02], [-2.61, 4.11, 39.02], [0.0, 5.52, 38.54], [-2.1, 6.96, 38.45], [0.25, 8.01, 38.05], [-4.45, 5.91, 38.05], [-2.34, 8.8, 36.68], [-1.87, 5.12, 36.68], [-2.1, 2.64, 36.25], [-4.21, 4.07, 36.25], [-0.49, 6.97, 35.77], [-3.72, 6.94, 35.77], [-2.1, 8.99, 34.11], [-2.11, 4.92, 34.12], [-4.9, 5.44, 34.1], [-3.53, 2.72, 34.11], [-3.8, 6.98, 32.43], [-0.43, 6.94, 32.47], [-2.11, 2.63, 31.86], [-4.21, 4.08, 32.0], [-1.99, 5.21, 31.57], [-2.22, 8.7, 31.57], [-4.35, 5.81, 29.99], [0.14, 8.1, 30.07], [0.02, 5.53, 30.06], [-2.09, 6.96, 29.5], [-2.42, 4.08, 29.27], [-1.77, 9.81, 29.25], [-0.06, 3.33, 40.51], [-4.14, 10.59, 40.51], [1.6, 5.32, 40.68], [-5.8, 8.59, 40.68], [-1.59, 1.16, 39.02], [-6.83, 6.99, 39.02], [-4.21, 8.4, 38.54], [2.11, 4.08, 38.45], [-3.96, 10.89, 38.05], [-0.24, 3.03, 38.05], [1.87, 5.92, 36.68], [-6.08, 8.0, 36.68], [-6.32, 5.52, 36.25], [0.0, 1.19, 36.25], [-4.7, 9.86, 35.77], [0.5, 4.06, 35.77], [2.12, 6.11, 34.12], [-6.32, 7.81, 34.12], [-0.68, 2.55, 34.11], [-7.73, 5.59, 34.11], [0.43, 4.1, 32.5], [-4.62, 9.81, 32.47], [-6.31, 5.52, 31.84], [0.01, 1.19, 32.02], [-6.22, 8.11, 31.58], [2.01, 5.81, 31.59], [-0.11, 2.96, 30.11], [-4.08, 10.96, 30.04], [-4.23, 8.39, 30.04], [2.1, 4.08, 29.42], [-6.67, 6.98, 29.32], [2.46, 6.97, 29.33]], "largest_force_eV_per_A": 0.059}, "notes_on_the_results": {"warnings": ["The Fermi level has reached r²SCAN's own conduction band, whose carriers hold it back, so the barriers are less sure. The edges are read just behind the relaxed atoms."]}, "run_times": ["structure search with the learned potential PET-MAD and D3 (172 atoms): 278 s on 16 vCPUs (Intel Xeon).", "r²SCAN+rVV10 potentials and edges of a bulk crystal in our DFT code (12 atoms): 6 s on 16 vCPUs (AMD EPYC).", "HSE06 band edges of a bulk crystal in our DFT code (12 atoms): 31 s on 16 vCPUs (Intel Xeon).", "r²SCAN+rVV10 relaxation of a slab in our DFT code, 7 runs (64 to 172 atoms): 38 to 708 s each on 16 vCPUs (AMD EPYC).", "r²SCAN+rVV10 single point of a slab in our DFT code, 3 runs (172 atoms): 389 to 579 s each on 60 vCPUs (Intel Xeon).", "r²SCAN+rVV10 single point of a slab in our DFT code, 4 runs (64 to 108 atoms): 69 to 199 s each on 16 vCPUs (AMD EPYC, Intel Xeon)."]}